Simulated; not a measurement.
{"film": "amorphous In–Ga–Zn oxide (In:Ga:Zn = 2:1:1)", "defect": "one added F", "series": "Added F atoms in amorphous In–Ga–Zn oxide (In:Ga:Zn = 2:1:1), from site to site", "method": "Plane-wave PAW DFT in our DFT code, at the one k-point (¼, ¼, ¼) and at the film's own fixed lattice. r²SCAN found the structures, with the middle of a smooth cutoff at 330 eV in the searches and then at 540 eV. HSE06, DD-PBE0 and HISS are single points at those structures, at 510 eV. DD-PBE0 has 1/ε∞ = 0.267 of exact exchange, by the film's calculated ε∞, and HISS is a double range-separated hybrid. An even number of electrons was relaxed without spin, and then tested for a lower magnetic state in r²SCAN, but not in the hybrids. \"HSE06, relaxed\" is no single point, but has each structure converged again in HSE06. At each charge DFT relaxed starting structures about the site. Where a first round of those gave a form of the wanted sort, with an even number of electrons, a learned potential proposed more. The lowest form of that sort was taken, which needn't be the lowest in the cell. Where hops were searched, it then settled, step by step, into any lower minimum that it reaches with its charge kept, either over less than 0.2 eV or, if that minimum is no hop away, by a way no higher than its lowest hop. The film wasn't annealed about it. Only the ion F⁻ was searched, between the film's atoms or in the place of an O that it pushes out. The first starts lay within about 3.5 Å of the chosen O, and were followed wherever they relaxed to. A hop moves the defect by over 1.5 Å, or changes which anions are bonded to each other. It keeps its charge all the way, and in r²SCAN has a barrier back of at least 0.15 eV. Ways on which the charge leaves for a band weren't aimed at, and don't count. A move of under 2.5 Å counts only if the ion both loses a metal and gains one. Changing places with an O was hardly searched. A hop may only cross the void that it's in, and leaving that can take several times as much, so the lowest doesn't show how mobile it is. A hop's barrier is r²SCAN's highest saddle over the start, with no zero-point energy or correction for images. Where it has several, those within 0.1 eV of that one were tested too, and some lower ones, as where its prefactor is large. Its rate adds the waiting time over any of them that lengthens the wait by a quarter or more in some method. An untested one may still be the slowest. A rate is along that one way, and counts no time in any minimum but the start. A hop's end may fall further. A single hop may be undone, so these aren't the activation energies of diffusion. Climbing-image nudged elastic bands (NEBs) ran towards the likeliest neighbouring minima. A saddle was sought at each hump, and any that converged was relaxed down both sides, until saddles, or NEBs with no hump, joined the two ends, or a few rounds had run. The lowest hops found are given, with each sort of end in turn. Rates are from harmonic transition-state theory with quantum modes and no thermal expansion, times Skodje and Truhlar's tunnelling factor for a parabolic barrier. A prefactor is one saddle's rate divided by exp(−barrier/kT), so it includes the zero-point energy, which the barrier leaves out. Every method's rate has r²SCAN's prefactor, in which any other mode within 15 cm⁻¹ of zero counts as 15. The modes are the whole cell's, at the lower cutoff. Structures and charges are r²SCAN's. A way that was still unjoined after a few rounds of NEBs was dropped, unless those put it under every joined hop, in which case more were run. In, Ga and Zn count as bonded to O, F or N within 2.65, 2.35 and 2.5 Å, and to Cl within 0.35 more. Two anions are bonded within 2.1 Å, or 2.3 with Cl. A metal's count of O leaves out an added O₂. Its bond to O is broken or made if it passes that length by 0.15 Å on both sides.", "film's_making": "The film is modelled by 8 cubic, periodic and stoichiometric cells of 171 atoms, with no surface and no hydrogen of their own. A learned potential cooled each from a melt, at 10 K/ps from 1,900 to 700 K, at no pressure. r²SCAN relaxed the cells to zero pressure, though a cube keeps a shear stress of about 1 GPa, and aged them: it put a vacancy (neutral, and +2) or a proton at each O, or a hydride beside each metal atom, relaxed, undid that and relaxed again, and kept any form that was over 0.04 eV lower with no O–O or metal–metal bond. A wider search can still find lower ones. A sputtered or ALD film isn't made so, and its structure may differ.", "known_errors": "At 14 sites of seven such defects in two compositions, r²SCAN's search was repeated with about twice the starts and paths. Two, of F and Cl in an O's place, found lower starts and hadn't ended. Of the others' 14 lowest barriers, eight stayed within 0.05 eV, and six fell, by 3 to 23%, so a lower hop is often missed. Converged again in cells four times as large, in r²SCAN at the lower cutoff, 13 barriers moved by 0.06 eV (root mean square; 4% of their mean), and one of them by about 20%. Another, which moves 26 atoms, didn't converge there. At the same structures, 94 r²SCAN barriers, none of them O₂'s, differed in VASP by 0.05 eV (root mean square; 4% of their mean), and the oxide ion's by 9%. Against the RPA at the same structures, 131 barriers of F, Cl, N₂ and the oxide ion differed by 8% in r²SCAN, 4% in HSE06, 5% in DD-PBE0 and 14% in HISS (root mean squares, over their mean of 1.3 eV). These defects' prefactors weren't tested, and nor was the harmonic approximation.", "lab_check": "We know of no measured barrier or rate that is surely this defect's, so these values are unchecked.", "cell": {"atoms": "In36 Ga18 Zn18 O99", "side_Å": 13.19, "film's_density_g/cm³": 6.1}, "site": "cell 5, site 146, an O that was chosen at random, apart from its cell's others", "charges": [{"charge": "−1", "start": {"it_is": "a fluoride ion", "its_anions": [{"atom": "F", "its_metals_(and_how_many_O_each_has)": "In at 2.14 Å (5 O), In at 2.22 Å (4 O)", "Bader_charge_e": -0.78}]}, "search": "21 relaxations at neighbouring places, 13 NEBs and 7 saddles, some of which may be the same", "hops": [{"hop": "F moves to another place", "its_move_Å": 2.52, "its_metals": {"kept": "none", "lost": "In2", "gained": "GaZn"}, "saddles_on_the_way": 1, "film's_change": {"furthest_move": "F by 2.52 Å", "move_over_0.5_Å": "1 F, 1 O and 1 Zn", "bonds_broken": "1 Zn–O"}, "saddle": {"its_unstable_mode_moves_most": "F", "its_anions": [{"atom": "F", "its_metals_(and_how_many_O_each_has)": "In at 2.10 Å (5 O)", "Bader_charge_e": -0.8}], "atoms_within_3.5_Å_of_the_moving_F_xyz": "F 0.00 0.00 0.00; In -1.16 -1.75 0.16; Ga -0.12 2.07 1.59; O -2.58 -0.33 -0.65; O 0.44 0.69 2.64; O -0.08 -2.31 1.98; O 0.35 3.31 0.21; O -1.94 2.16 1.64; O -2.47 -1.14 1.95; O 0.26 1.60 -3.03; In -0.84 -0.80 3.30", "imaginary_wavenumber_cm⁻¹": 91}, "end": {"it_is": "a fluoride ion", "its_anions": [{"atom": "F", "its_metals_(and_how_many_O_each_has)": "Ga at 1.92 Å (4 O), Zn at 2.07 Å (3 O)", "Bader_charge_e": -0.79}]}, "end_over_the_start_eV": {"r²SCAN": 0.54, "HSE06": 0.42, "DD-PBE0": 0.41, "HISS": 0.3, "HSE06, relaxed": 0.41}, "barrier_eV": {"r²SCAN": 0.96, "HSE06": 0.88, "DD-PBE0": 0.87, "HISS": 0.82, "HSE06, relaxed": 0.88}, "barrier's_range_across_methods": {"eV": 0.14, "percent_of_their_mean": 16}, "zero-point_change_eV": 0.01, "rates": {"100 °C": {"prefactor_THz": 12.0, "log10_of_the_rate_per_second": {"r²SCAN": 0.1, "HSE06": 1.2, "DD-PBE0": 1.3, "HISS": 2.0, "HSE06, relaxed": 1.2}, "range_in_decades": 1.9}, "250 °C": {"prefactor_THz": 14.0, "log10_of_the_rate_per_second": {"r²SCAN": 3.9, "HSE06": 4.7, "DD-PBE0": 4.8, "HISS": 5.2, "HSE06, relaxed": 4.7}, "range_in_decades": 1.3}, "400 °C": {"prefactor_THz": 15.0, "log10_of_the_rate_per_second": {"r²SCAN": 6.0, "HSE06": 6.6, "DD-PBE0": 6.7, "HISS": 7.0, "HSE06, relaxed": 6.6}, "range_in_decades": 1.0}}}, {"hop": "F moves to another place", "its_move_Å": 2.12, "its_metals": {"kept": "none", "lost": "In2", "gained": "InZn"}, "saddles_on_the_way": 1, "film's_change": {"furthest_move": "F by 2.12 Å", "move_over_0.5_Å": "1 F and 1 Zn", "bonds_broken": "1 Zn–O"}, "saddle": {"its_unstable_mode_moves_most": "F", "its_anions": [{"atom": "F", "its_metals_(and_how_many_O_each_has)": "Zn at 1.98 Å (3 O)", "Bader_charge_e": -0.81}], "atoms_within_3.5_Å_of_the_moving_F_xyz": "F 0.00 0.00 0.00; Zn -0.51 -1.84 0.54; O -2.34 -1.38 0.10; In 1.87 -1.16 -1.67; O -0.80 -0.12 -2.74; O 1.14 -2.63 -0.30; In -2.62 0.43 1.19; Zn -2.16 -1.15 -1.85; O 1.77 0.90 -2.36; O 3.19 0.04 -0.22; O -1.41 0.11 2.94; In -1.01 1.91 -2.60; O -0.09 -2.46 2.33", "imaginary_wavenumber_cm⁻¹": 139}, "end": {"it_is": "a fluoride ion", "its_anions": [{"atom": "F", "its_metals_(and_how_many_O_each_has)": "Zn at 2.02 Å (3 O), In at 2.18 Å (5 O)", "Bader_charge_e": -0.79}]}, "end_over_the_start_eV": {"r²SCAN": 0.87, "HSE06": 0.8, "DD-PBE0": 0.79, "HISS": 0.7, "HSE06, relaxed": 0.79}, "barrier_eV": {"r²SCAN": 1.04, "HSE06": 1.01, "DD-PBE0": 1.02, "HISS": 1.04, "HSE06, relaxed": 1.0}, "barrier's_range_across_methods": {"eV": 0.04, "percent_of_their_mean": 4}, "zero-point_change_eV": 0.01, "rates": {"100 °C": {"prefactor_THz": 3.0, "log10_of_the_rate_per_second": {"r²SCAN": -1.6, "HSE06": -1.2, "DD-PBE0": -1.2, "HISS": -1.6, "HSE06, relaxed": -1.0}, "range_in_decades": 0.6}, "250 °C": {"prefactor_THz": 3.2, "log10_of_the_rate_per_second": {"r²SCAN": 2.5, "HSE06": 2.8, "DD-PBE0": 2.7, "HISS": 2.5, "HSE06, relaxed": 2.9}, "range_in_decades": 0.4}, "400 °C": {"prefactor_THz": 3.3, "log10_of_the_rate_per_second": {"r²SCAN": 4.7, "HSE06": 4.9, "DD-PBE0": 4.9, "HISS": 4.7, "HSE06, relaxed": 5.0}, "range_in_decades": 0.3}}}], "barriers_of_the_other_hops_that_were_found,_in_r²SCAN_at_the_lower_cutoff_eV": [1.55]}], "note_on_the_runs": "A run of rough relaxations has up to four, with the time of all and the steps of the longest.", "run_times": ["rough r²SCAN relaxations of a search, in our DFT code, 6 runs (172 atoms): 161 to 2,899 s each on 4 vCPUs (AMD EPYC, Intel Xeon).", "rough r²SCAN bands, with their saddles and descents, in our DFT code, 13 runs (172 atoms): 542 to 3,825 s each on 4 vCPUs (AMD EPYC, Intel Xeon).", "r²SCAN saddle search and single point, in our DFT code, 2 runs (172 atoms): 245 to 722 s each on 8 vCPUs (AMD EPYC, Intel Xeon).", "single points in HSE06, DD-PBE0, HISS, with the search for lower states, in our DFT code, 4 runs (172 atoms): 47 to 84 s each on one H100.", "HSE06 saddle search and single point, in our DFT code, 2 runs (172 atoms): 35 to 37 s each on one H100.", "r²SCAN relaxation and single point, in our DFT code, 2 runs (172 atoms): 282 to 384 s each on 8 vCPUs (AMD EPYC, Intel Xeon).", "HSE06 relaxation and single point, in our DFT code, 2 runs (172 atoms): 24 to 25 s each on one H100.", "the whole cell's rough r²SCAN force constants, by finite differences, in our DFT code, 3 runs (172 atoms): 229 to 240 s each on one H100."]}